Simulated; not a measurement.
{"formula": "Nb3Pt4Al2", "space_group": "C2/m", "property": "orbital make-up of the electronic states", "method": {"name": "r²SCAN, with Löwdin's projections of the states", "program": "our DFT code", "known_error": "In our tests on 61 crystals, our DFT code and VASP agreed within 0.05 eV on a centre and 1 point on a share nine times in ten, but another choice of orbitals often changes a share by 10 to 60% of itself, and typically moves a centre by 0.1 eV, or by 0.3 for an early metal's d and 0.7 for a metal's p."}, "notes": ["Our DFT code projects the states on free atoms' orbitals, made orthogonal by Löwdin's method, and our own script averages over energy, so counts and shares are approximate.", "A shell's centre is the mean energy of the middle 80% of its filled states, over all its element's atoms, and its marks are the means around their 10% and 90% points. Its count includes its share of the bonds, so a formally empty shell has one too.", "Energies are from the Fermi level, and states are counted down to −12 eV, or −17 for Nb 4d and Al 3p. A shell may have gaps between its marks, so its centre is a mean and needn't be a level. Weight in a distant band can pull a mark far out, and the centre too.", "Densities of states are of both spins, and are converged to about 5%, except beside narrow peaks and in dips. Those at the Fermi level are averaged over about 0.1 eV, so beside a steep edge they take in its tail.", "The rest of the states lies in shells that aren't named, such as most elements' outer s, or in no orbital, as between the atoms. Most metals' empty p shells aren't projected on, so their neighbours' counts and shares take in part of that weight.", "These states are calculated without spin–orbit coupling, which would split Pt 5d."], "values": {"filled_shells": {"Nb 4d": {"electrons_per_atom": 4.3, "centre_eV": -2.88, "lower_mark_eV": -6.3, "upper_mark_eV": -0.7}, "Pt 5d": {"electrons_per_atom": 8.9, "centre_eV": -4.24, "lower_mark_eV": -6.1, "upper_mark_eV": -2.2}, "Al 3p": {"electrons_per_atom": 2.3, "centre_eV": -4.06, "lower_mark_eV": -7.2, "upper_mark_eV": -1.1}}, "states_at_the_fermi_level_per_eV_per_atom": 0.34, "mean_states_per_eV_per_atom_in_ranges_from_the_fermi_level": {"−1.5 to 0 eV": 0.51, "−0.3 to 0 eV": 0.33, "0 to 0.3 eV": 0.48, "0 to 1.5 eV": 0.7}, "shares_at_the_fermi_level_percent": {"Nb 4d": 61, "Pt 5d": 21, "Al 3p": 9, "the rest": 9}, "states_at_the_fermi_level_per_eV_per_atom_of_its_element": {"Nb 4d": 0.63, "Pt 5d": 0.16, "Al 3p": 0.14}}, "structure": {"cell": {"a": 9.424, "b": 4.514, "c": 8.221, "beta": 126.22}, "sites": [["Nb", "2a", 0, 0, 0], ["Nb", "4i", 0.3346, 0, 0.3249], ["Pt", "4i", 0.0677, 0, 0.394], ["Pt", "4i", 0.2895, 0, 0.9463], ["Al", "4i", 0.3873, 0, 0.7191]], "relaxed_in": "r²SCAN", "starting_structure": "a guess, made by putting other elements into another crystal's structure, and relaxing or resizing it with learned potentials"}, "ground_state": {"method": "r²SCAN", "program": "our DFT code", "energy_above_hull_meV_per_atom": 0, "magnetic_order": "none"}, "notes_on_the_results": {"notes": ["Within 1.5 eV of the Fermi level the density of states, per eV and atom and averaged over about 0.1 eV, is highest (0.89) at +0.80 eV. Within 1.5 eV of the Fermi level it is lowest (0.33) at −0.15 eV."]}, "run_times": {"this_property": ["Our DFT code, r²SCAN single point with density of states (9 atoms, 9×9×9 k-mesh, 17×17×17 k-mesh for the density of states): 54 s on 16 vCPUs (AMD EPYC)."]}}